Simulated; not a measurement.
{"series": "Competing phases: perovskite CaTiO₃ with 7 M for Ti in 8 formula units, with its cations in a quasi-random order, stress-free", "what_changes": "M", "about": "These values are gathered from the members' own records, and the series may have further members that aren't given here. A pair of members is compared in the methods that have both. The methods disagree on it if two put it in opposite orders, each by more than any stated margin, and it's otherwise too close to tell if one is within that margin. Signs are counted likewise. A percentage is null where the mean size is within the margin. Agreement between methods doesn't show that they're right.", "quantities": [{"quantity": "its energy over the compounds into which it could split, in meV per formula unit", "methods_and_checks": ["DFT in VASP at 0 K, in small ordered cells, from structures that the learned potential PET-MAD proposed. Each functional has its own relaxations, but for HSE06, which is on the r²SCAN+rVV10 structures. For such cells it has no check against measurements. A doped cell is one arrangement in one shape of cell, either of which can decide the sign of a change."], "members": [{"member": "Hf", "r²SCAN+rVV10": 35.2, "PBEsol": 34.5, "LDA": 36.3, "HSE06": 37.3}, {"member": "Sn", "r²SCAN+rVV10": 20.9, "PBEsol": 22.5, "LDA": 22.3, "HSE06": 23.2}, {"member": "Zr", "r²SCAN+rVV10": 41.0, "PBEsol": 37.5, "LDA": 40.1, "HSE06": 40.0}], "agreement": {"margin": 1.5, "all methods": {"on_each_member's_sign": {"agree": 3, "disagree": 0}, "on_each_pair's_order": {"agree": 3, "disagree": 0}}, "PBEsol against r²SCAN+rVV10": {"on_each_member's_sign": {"agree": 3, "disagree": 0}, "on_each_pair's_order": {"agree": 3, "disagree": 0}, "mean_difference": -0.867, "mean_absolute_difference_as_percent_of_the_mean_size": 6.0, "mean_absolute_difference_in_changes_between_members_as_percent_of_their_mean_size": 25.4}, "LDA against r²SCAN+rVV10": {"on_each_member's_sign": {"agree": 3, "disagree": 0}, "on_each_pair's_order": {"agree": 3, "disagree": 0}, "mean_difference": 0.533, "mean_absolute_difference_as_percent_of_the_mean_size": 3.5, "mean_absolute_difference_in_changes_between_members_as_percent_of_their_mean_size": 11.4}, "HSE06 against r²SCAN+rVV10": {"on_each_member's_sign": {"agree": 3, "disagree": 0}, "on_each_pair's_order": {"agree": 3, "disagree": 0}, "mean_difference": 1.13, "mean_absolute_difference_as_percent_of_the_mean_size": 5.6, "mean_absolute_difference_in_changes_between_members_as_percent_of_their_mean_size": 16.4}}}]}